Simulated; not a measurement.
{"material": "P2₁ HfZrO₄(001) [ferroelectric hafnia (100)] on C2/c BiVO₄(010)", "family": "junctions of semiconductors and insulators", "design": {"substrate": "BiVO4", "film": "HfZrO4 P2_1", "fit": 1}, "method": "One abrupt interface between two stoichiometric slabs in vacuum, at 0 K, with the film strained to the substrate. Indices are on the axes of each space group's standard setting. Each crystal was relaxed beforehand in r²SCAN+rVV10 in VASP. The learned potential PET-MAD ranked its faces and endings, and with D3 chose the arrangement, and but for magnetic metals and some other magnets set the film's thinning and inner displacements and each slab's far face, which DFT holds as they are. r²SCAN+rVV10 in our DFT code (PAW, 480 eV, dipole correction) relaxed up to 6 Å on each side of the interface, and the same atoms of each slab alone, for up to three pairs of endings. The values are those of the pair with the highest work of separation less the cost of its two cuts, which is the potential's less what the bare slabs gain in DFT. Band edges are those of the unstrained bulk crystals in HSE06, plus any spin–orbit shift from r²SCAN in VASP, lined up by the atoms' potentials in each slab's middle, and followed to the interface along any field there.", "check_against_measurements": {"summary": "The valence offsets were compared with published measurements on 103 pairs, whatever face was measured, and the conduction offsets on 40, many of them derived from measured gaps. They were 0.91 and 0.93 eV off (root mean square). Half of the valence offsets were within 0.38 eV, but 19 missed by over 1 eV, and the worst by 3.9 eV. Sorted afterwards, those with a face that is said to be made neutral by a partly filled plane, or with a warning of a field, did no better than predicting no change, and those with a gap of over 6 eV were about 1.2 eV off. The work and the dipole are unchecked. About a fifth of the library was added after this comparison: most of its magnets, ordered alloys and semimetals, every crystal of over 24 atoms, and those with Pr, Nd or a noble gas.", "properties": {"valence offset": {"bar": "missed, with a mean error in a change of 0.92 eV, against a bar of 0.35 and 1.76 for predicting no change", "least_change_taken_as_resolved": "0.95 eV"}, "conduction offset": {"bar": "missed, with a mean error in a change of 0.70 eV, against a bar of 0.35 and 1.42 for predicting no change", "least_change_taken_as_resolved": "0.95 eV"}}}, "warnings": ["Under this face, HfZrO₄'s ordered cell has planes with unlike shares of Hf and Zr, where a random alloy's are alike. So its bare levels and the values belong to this ordering and ending, and needn't be the alloy's.", "HfZrO₄ is a small ordered cell, which stands for a crystal whose mixed atoms are usually disordered. Its gap and band edges may differ from a random one's by a few tenths of an eV.", "Nothing tests how far the two crystals would react in time, or whether this interface could be grown. Other faces, endings or oxygen contents can give very different values."], "caution": "Some of these results are doubtful; see the notes after them.", "substrate": {"formula": "BiVO4", "space_group": "C2/c", "lattice_lengths_A": [7.231, 11.564, 5.11], "face": "(010)", "cells_in_the_ending": 1, "outer_planes_before_relaxing": "O₂, BiV at 0.9 Å, O₂ at 1.8 Å, O₂ at 2.9 Å", "on_the_relaxed_bare_face": "each element's outermost atom lies at a depth of 0.0 Å for O, 1.0 Å for V and 1.0 Å for Bi", "hse06_gap_eV": 3.14, "r2scan_rvv10_gap_without_spin_orbit_coupling_eV": 2.34, "spin_orbit_coupling_included": true, "bare_ionisation_energy_eV": 7.93, "bare_electron_affinity_eV": 4.79}, "film": {"formula": "HfZrO4", "space_group": "P2_1", "lattice_lengths_A": [5.039, 5.06, 5.247], "face": "(001)", "cells_in_the_ending": 1, "outer_planes_before_relaxing": "O, O at 0.5 Å, Hf at 1.0 Å, Hf at 1.4 Å (the cut goes through a plane of O₂, and leaves it partly filled, with O)", "on_the_relaxed_bare_face": "each element's outermost atom lies at a depth of 0.0 Å for O, 0.9 Å for Hf and 3.5 Å for Zr", "note": "The lattice lengths are the unstrained crystal's, and the bare levels the strained film's.", "hse06_gap_eV": 5.72, "r2scan_rvv10_gap_without_spin_orbit_coupling_eV": 4.6, "spin_orbit_coupling_included": true, "bare_ionisation_energy_eV": 8.74, "bare_electron_affinity_eV": 3.02}, "fit": "1 cell of HfZrO₄(001) on 1 of BiVO₄(010), with [100] along [001], in 26.2 Å² and 96 atoms; the film is strained by +1.4% and +1.1% in the plane and −0.7% along its normal", "values": {"valence_offset_eV": -0.91, "conduction_offset_eV": 1.67, "work_of_separation_J_per_m2": 2.32, "shortest_distance_across_A": 2.22, "interface_dipole_eV": -0.1, "alignment": "straddling (type I), with the lower conduction edge in BiVO₄ and the higher valence edge in BiVO₄"}, "standard_errors": {}, "definitions": {"valence_offset_eV": "The film's valence edge less the substrate's.", "conduction_offset_eV": "The film's conduction edge less the substrate's.", "work_of_separation_J_per_m2": "The energy to part the interface into two relaxed slabs, with the film still strained.", "shortest_distance_across_A": "The shortest distance between an atom of the substrate and one of the film.", "interface_dipole_eV": "How far joining raises the film's levels against the substrate's, from where a common vacuum level puts them."}, "search": ["the learned potential PET-MAD, with D3's dispersion, relaxed 64 placings of 4 pairs of endings, and has a work of separation of 2.25 J/m² for this one", "BiVO₄ ends, before relaxing and in one cell of its face, in O₂, BiV at 0.9 Å, O₂ at 1.8 Å, O₂ at 2.9 Å", "HfZrO₄ ends, before relaxing and in one cell of its face, in O, O at 0.5 Å, Hf at 1.0 Å, Hf at 1.4 Å (the cut goes through a plane of O₂, and leaves it partly filled, with O)", "HfZrO₄'s indices are on its ordered cell's axes, and its (001) is the (100) face of its parent ferroelectric hafnia", "HfZrO₄ is chiral, and the search may have laid it in either hand"], "other_endings": ["in the same DFT with BiVO₄ ending in another arrangement of the same planes, which ranks 0.08 J/m² behind: valence offset −0.69 eV, conduction offset +1.89 eV, dipole +0.15 eV and work of separation 2.19 J/m², with a bare ionisation energy of 7.90 eV for BiVO₄ and O–Bi nearest across (its joined cell's furthest atom, of O, moved 0.71 Å)", "in the same DFT with HfZrO₄ ending in O, O at 0.5 Å, Zr at 1.1 Å, Zr at 1.4 Å (the cut goes through a plane of O₂, and leaves it partly filled, with O), which ranks 0.09 J/m² behind: valence offset −0.71 eV, conduction offset +1.87 eV, dipole −0.06 eV and work of separation 2.23 J/m², with a bare ionisation energy of 8.58 eV for HfZrO₄ and Zr–O nearest across (its joined cell's furthest atom, of O, moved 0.52 Å)"], "bonding": "shortest distance across 2.22 Å (Hf–O, the film's atom first); contacts within 1.17 times their covalent radii and 0.7 Å of both atoms' shortest: Hf–O 11.5 per nm² at 2.22–2.37 Å, O–Bi 7.6 per nm² at 2.26–2.33 Å", "structure": {"cell_A": [[5.11, 0.0, 0.0], [0.002, 5.118, 0.0], [0.0, 0.0, 57.6]], "symbols": "O O V Bi O O O O Bi V O O O O V Bi O O O O Bi V O O O O V Bi O O O O Bi V O O O O V Bi O O O O Bi V O O O O Zr Zr O O O O Hf Hf O O O O Zr Zr O O O O Hf Hf O O O O Zr Zr O O O O Hf Hf O O O O Zr Zr O O O O Hf Hf O O", "substrate_atoms": 48, "positions_from_the_learned_potential_A": [[2.41, 1.82, 7.21], [0.12, 3.33, 7.24], [1.27, 2.56, 8.16], [3.84, 5.1, 8.2], [0.45, 1.23, 9.05], [2.11, 3.87, 9.06], [4.59, 3.86, 10.01], [3.07, 1.26, 10.01], [1.28, 0.0, 10.91], [3.83, 2.56, 10.91], [2.6, 3.25, 11.85], [5.07, 1.87, 11.85], [5.11, 4.39, 12.94], [2.56, 0.72, 12.94], [3.83, 5.12, 13.86], [1.28, 2.56, 13.86], [3.12, 3.85, 14.78], [4.55, 1.27, 14.78], [1.99, 1.27, 15.84], [0.57, 3.85, 15.84], [3.83, 2.56, 16.76], [1.28, 0.0, 16.77], [0.0, 0.72, 17.68], [2.56, 4.39, 17.68], [2.56, 1.84, 18.72], [0.0, 3.28, 18.72], [1.28, 2.56, 19.64], [3.83, 5.12, 19.64], [0.57, 1.29, 20.56], [1.99, 3.83, 20.56], [4.55, 3.83, 21.63], [3.12, 1.29, 21.63], [1.28, 0.0, 22.54], [3.83, 2.56, 22.55], [2.56, 3.28, 23.46], [5.11, 1.84, 23.46], [0.0, 4.38, 24.46], [2.52, 0.74, 24.49], [3.84, 5.11, 25.37], [1.31, 2.55, 25.38], [3.14, 3.86, 26.3], [4.53, 1.25, 26.28], [1.93, 1.33, 27.49], [0.58, 4.08, 27.46], [3.9, 2.54, 28.43], [1.36, 0.06, 28.44], [0.29, 0.95, 29.6], [2.77, 4.37, 29.13], [5.07, 1.13, 50.39], [2.58, 3.83, 50.22], [3.88, 2.41, 49.44], [1.25, 5.03, 49.31], [2.34, 1.47, 48.61], [5.05, 3.7, 48.36], [5.0, 1.15, 47.81], [2.37, 4.07, 47.5], [1.23, 2.42, 46.89], [3.91, 5.01, 46.59], [2.86, 1.61, 46.0], [0.19, 3.71, 45.62], [0.18, 1.15, 45.28], [2.92, 4.24, 44.82], [3.91, 2.41, 44.28], [1.21, 4.97, 43.96], [2.2, 1.69, 43.41], [4.93, 3.71, 42.9], [4.92, 1.15, 42.71], [2.23, 4.23, 42.21], [1.2, 2.43, 41.68], [3.93, 4.99, 41.35], [2.89, 1.67, 40.82], [0.2, 3.71, 40.32], [0.19, 1.15, 40.13], [2.93, 4.24, 39.61], [3.92, 2.41, 39.07], [1.21, 4.97, 38.75], [2.2, 1.69, 38.2], [4.94, 3.71, 37.69], [4.92, 1.15, 37.5], [2.23, 4.23, 37.0], [1.2, 2.43, 36.47], [3.93, 4.99, 36.14], [2.89, 1.67, 35.61], [0.2, 3.72, 35.13], [0.19, 1.15, 34.89], [2.91, 4.23, 34.41], [3.92, 2.43, 33.85], [1.22, 4.98, 33.54], [2.25, 1.65, 32.95], [4.97, 3.73, 32.55], [4.95, 1.16, 32.22], [2.26, 4.19, 31.77], [1.23, 2.42, 31.22], [3.93, 5.0, 30.93], [2.85, 1.64, 30.28], [5.09, 3.55, 30.04]], "relaxed_positions_A": [[2.41, 1.82, 7.21], [0.12, 3.33, 7.24], [1.27, 2.56, 8.16], [3.84, 5.1, 8.2], [0.45, 1.23, 9.05], [2.11, 3.87, 9.06], [4.59, 3.86, 10.01], [3.07, 1.26, 10.01], [1.28, 0.0, 10.91], [3.83, 2.56, 10.91], [2.6, 3.25, 11.85], [5.07, 1.87, 11.85], [5.11, 4.39, 12.94], [2.56, 0.72, 12.94], [3.83, 5.12, 13.86], [1.28, 2.56, 13.86], [3.12, 3.85, 14.78], [4.55, 1.27, 14.78], [1.99, 1.27, 15.84], [0.57, 3.85, 15.84], [3.83, 2.56, 16.76], [1.28, 0.0, 16.77], [0.0, 0.72, 17.68], [2.56, 4.39, 17.68], [2.56, 1.84, 18.72], [0.0, 3.28, 18.72], [1.28, 2.56, 19.64], [3.83, 5.12, 19.64], [0.57, 1.29, 20.56], [1.99, 3.83, 20.56], [4.55, 3.83, 21.63], [3.12, 1.29, 21.63], [1.28, 0.0, 22.54], [3.83, 2.56, 22.55], [2.56, 3.28, 23.46], [5.11, 1.84, 23.46], [-0.0, 4.37, 24.45], [2.5, 0.74, 24.5], [3.83, 5.11, 25.36], [1.3, 2.55, 25.38], [3.15, 3.87, 26.31], [4.53, 1.25, 26.26], [1.92, 1.35, 27.51], [0.59, 4.1, 27.49], [3.91, 2.55, 28.43], [1.37, 0.07, 28.47], [0.29, 0.94, 29.63], [2.8, 4.38, 29.14], [5.08, 1.11, 50.41], [2.59, 3.81, 50.24], [3.88, 2.4, 49.46], [1.26, 5.01, 49.33], [2.34, 1.46, 48.62], [5.05, 3.68, 48.37], [5.0, 1.14, 47.82], [2.37, 4.06, 47.52], [1.23, 2.41, 46.91], [3.91, 4.99, 46.6], [2.86, 1.59, 46.02], [0.19, 3.7, 45.63], [0.18, 1.14, 45.29], [2.93, 4.23, 44.84], [3.92, 2.4, 44.29], [1.21, 4.96, 43.98], [2.2, 1.67, 43.43], [4.94, 3.69, 42.91], [4.92, 1.14, 42.73], [2.23, 4.22, 42.23], [1.2, 2.42, 41.69], [3.93, 4.97, 41.37], [2.89, 1.66, 40.83], [0.2, 3.69, 40.33], [0.19, 1.13, 40.14], [2.93, 4.23, 39.63], [3.92, 2.4, 39.08], [1.21, 4.96, 38.76], [2.2, 1.67, 38.22], [4.94, 3.69, 37.7], [4.93, 1.14, 37.52], [2.23, 4.22, 37.01], [1.2, 2.42, 36.48], [3.93, 4.97, 36.15], [2.9, 1.66, 35.62], [0.2, 3.7, 35.14], [0.19, 1.14, 34.9], [2.92, 4.23, 34.42], [3.93, 2.42, 33.86], [1.22, 4.97, 33.56], [2.24, 1.65, 32.97], [4.97, 3.72, 32.57], [4.94, 1.15, 32.24], [2.25, 4.18, 31.78], [1.22, 2.41, 31.24], [3.93, 4.99, 30.95], [2.86, 1.65, 30.3], [5.11, 3.55, 30.06]], "largest_force_eV_per_A": 0.078}, "notes_on_the_results": {"known_limit": "Our DFT code often warns that a k-mesh, which is shifted off Γ, lacks the crystal's symmetry. For 107 bulk crystals with that warning, the HSE06 gaps were within 0.1 eV of VASP's. Its effect on the slabs is untested. C2/c BiVO₄'s gap here, which adds spin–orbit shifts from r²SCAN in VASP to HSE06's edges at a set of k-points, is probably wider than HSE06's own. ", "warnings": ["HfZrO₄'s bare levels, and so the dipole, are those of its partly filled plane, and may be far from a real surface's. So may the line-up, where the crystals hardly bond."]}, "run_times": ["structure search with the learned potential PET-MAD and D3 (96 atoms): 228 s on 16 vCPUs (Intel Xeon).", "r²SCAN+rVV10 potentials and edges of a bulk crystal in our DFT code, 2 runs (12 atoms): 7 to 9 s each on 16 vCPUs (AMD EPYC).", "HSE06 band edges of a bulk crystal in our DFT code, 2 runs (12 atoms): 14 to 15 s each on 16 vCPUs (AMD EPYC, Intel Xeon).", "r²SCAN+rVV10 relaxation of a slab in our DFT code, 7 runs (48 to 96 atoms): 46 to 410 s each on 16 vCPUs (AMD EPYC, Intel Xeon).", "r²SCAN+rVV10 single point of a slab in our DFT code, 7 runs (48 to 96 atoms): 25 to 114 s each on 16 vCPUs (AMD EPYC)."]}